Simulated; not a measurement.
{"material": "Pnma Ca₂Ge(100) on I4₁/amd ScVO₄(110)", "family": "junctions of semiconductors and insulators", "design": {"substrate": "ScVO4", "film": "Ca2Ge", "fit": 1}, "method": "One abrupt interface between two stoichiometric slabs in vacuum, at 0 K, with the film strained to the substrate. Indices are on the axes of each space group's standard setting. Each crystal was relaxed beforehand in r²SCAN+rVV10 in VASP. The learned potential PET-MAD ranked its faces and endings, and with D3 chose the arrangement, and but for magnetic metals and some other magnets set the film's thinning and inner displacements and each slab's far face, which DFT holds as they are. r²SCAN+rVV10 in our DFT code (PAW, 480 eV, dipole correction) relaxed up to 6 Å on each side of the interface, and the same atoms of each slab alone, for up to three pairs of endings. The values are those of the pair with the highest work of separation less the cost of its two cuts, which is the potential's less what the bare slabs gain in DFT. Band edges are those of the unstrained bulk crystals in HSE06, plus any spin–orbit shift from r²SCAN in VASP, lined up by the atoms' potentials in each slab's middle, and followed to the interface along any field there.", "check_against_measurements": {"summary": "The valence offsets were compared with published measurements on 103 pairs, whatever face was measured, and the conduction offsets on 40, many of them derived from measured gaps. They were 0.91 and 0.93 eV off (root mean square). Half of the valence offsets were within 0.38 eV, but 19 missed by over 1 eV, and the worst by 3.9 eV. Sorted afterwards, those with a face that is said to be made neutral by a partly filled plane, or with a warning of a field, did no better than predicting no change, and those with a gap of over 6 eV were about 1.2 eV off. The work and the dipole are unchecked. About a fifth of the library was added after this comparison: most of its magnets, ordered alloys and semimetals, every crystal of over 24 atoms, and those with Pr, Nd or a noble gas.", "properties": {"valence offset": {"bar": "missed, with a mean error in a change of 0.92 eV, against a bar of 0.35 and 1.76 for predicting no change", "least_change_taken_as_resolved": "0.95 eV"}, "conduction offset": {"bar": "missed, with a mean error in a change of 0.70 eV, against a bar of 0.35 and 1.42 for predicting no change", "least_change_taken_as_resolved": "0.95 eV"}}}, "warnings": ["Nothing tests how far the two crystals would react in time, or whether this interface could be grown. Other faces, endings or oxygen contents can give very different values."], "caution": "Some of these results are doubtful; see the notes after them.", "substrate": {"formula": "ScVO4", "space_group": "I4_1/amd", "lattice_lengths_A": [6.775, 6.775, 6.118], "face": "(110)", "cells_in_the_ending": 1, "outer_planes_before_relaxing": "O₂, ScV at 0.9 Å, O₂ at 1.9 Å, O₂ at 2.4 Å", "on_the_relaxed_bare_face": "each element's outermost atom lies at a depth of 0.0 Å for O, 0.9 Å for V and 1.1 Å for Sc", "hse06_gap_eV": 4.14, "r2scan_rvv10_gap_without_spin_orbit_coupling_eV": 2.99, "spin_orbit_coupling_included": false, "bare_ionisation_energy_eV": 8.87, "bare_electron_affinity_eV": 4.73}, "film": {"formula": "Ca2Ge", "space_group": "Pnma", "lattice_lengths_A": [7.615, 4.823, 8.999], "face": "(100)", "cells_in_the_ending": 1, "outer_planes_before_relaxing": "Ca, Ca at 1.0 Å, Ge₂ at 1.8 Å, Ca at 2.5 Å (the cut goes through a plane of Ca₂, and leaves it partly filled, with Ca)", "on_the_relaxed_bare_face": "each element's outermost atom lies at a depth of 0.0 Å for Ca and 1.1 Å for Ge", "note": "The lattice lengths are the unstrained crystal's, and the bare levels the strained film's.", "hse06_gap_eV": 0.69, "r2scan_rvv10_gap_without_spin_orbit_coupling_eV": 0.56, "spin_orbit_coupling_included": true, "bare_ionisation_energy_eV": 2.49, "bare_electron_affinity_eV": 1.79}, "fit": "2 cells of Ca₂Ge(100) on 3 of ScVO₄(110), with [010] along [1-10], in 87.9 Å² and 216 atoms; the film is strained by +2.0% and −0.7% in the plane and −0.5% along its normal", "values": {"valence_offset_eV": 3.8, "conduction_offset_eV": 0.35, "work_of_separation_J_per_m2": 1.33, "shortest_distance_across_A": 2.23, "interface_dipole_eV": -2.58, "alignment": "staggered (type II), with the lower conduction edge in ScVO₄ and the higher valence edge in Ca₂Ge"}, "standard_errors": {"valence_offset_eV": 0.2, "conduction_offset_eV": 0.2, "interface_dipole_eV": 0.2}, "definitions": {"valence_offset_eV": "The film's valence edge less the substrate's.", "conduction_offset_eV": "The film's conduction edge less the substrate's.", "work_of_separation_J_per_m2": "The energy to part the interface into two relaxed slabs, with the film still strained.", "shortest_distance_across_A": "The shortest distance between an atom of the substrate and one of the film.", "interface_dipole_eV": "How far joining raises the film's levels against the substrate's, from where a common vacuum level puts them.", "standard_errors": "Rough allowances for tied endings, a field in a slab, charge in r²SCAN's bands or a semimetal's gap on the k-mesh. They aren't statistical, and leave out the method's own error."}, "search": ["the learned potential PET-MAD, with D3's dispersion, relaxed 32 placings, and has a work of separation of 1.50 J/m² for this one", "ScVO₄ ends, before relaxing and in one cell of its face, in O₂, ScV at 0.9 Å, O₂ at 1.9 Å, O₂ at 2.4 Å", "Ca₂Ge ends, before relaxing and in one cell of its face, in Ca, Ca at 1.0 Å, Ge₂ at 1.8 Å, Ca at 2.5 Å (the cut goes through a plane of Ca₂, and leaves it partly filled, with Ca)"], "other_endings": [], "bonding": "shortest distance across 2.23 Å (Ca–O, the film's atom first); contacts within 1.17 times their covalent radii and 0.7 Å of both atoms' shortest: Ca–O 13.6 per nm² at 2.23–2.56 Å, Ge–V 1.1 per nm² at 2.36 Å", "structure": {"cell_A": [[-8.075, 5.156, 0.0], [-0.901, -10.312, 0.0], [0.0, 0.0, 56.0]], "symbols": "O O Sc V O O O O Sc V O O O O Sc V O O O O Sc V O O O O Sc V O O O O Sc V O O O O Sc V O O O O Sc V O O O O Sc V O O O O Sc V O O O O Sc V O O O O Sc V O O O O Sc V O O O O Sc V O O O O Sc V O O O O Sc V O O O O Sc V O O O O Sc V O O O O Sc V O O O O Sc V O O O O Sc V O O O O Sc V O O O O Sc V O O O O Sc V O O Ca Ca Ge Ge Ca Ca Ca Ca Ge Ge Ca Ca Ca Ca Ge Ge Ca Ca Ca Ca Ge Ge Ca Ca Ca Ca Ge Ge Ca Ca Ca Ca Ge Ge Ca Ca Ca Ca Ge Ge Ca Ca Ca Ca Ge Ge Ca Ca Ca Ca Ge Ge Ca Ca Ca Ca Ge Ge Ca Ca Ca Ca Ge Ge Ca Ca Ca Ca Ge Ge Ca Ca", "substrate_atoms": 144, "positions_from_the_learned_potential_A": [[-7.02, 1.1, 7.11], [-4.33, -1.09, 7.1], [-8.52, 0.01, 8.2], [-4.48, -2.57, 7.94], [-8.3, 2.28, 8.91], [-3.08, -2.28, 8.93], [-1.9, -4.73, 9.56], [-1.39, -0.42, 9.56], [-1.64, -2.58, 10.41], [-5.68, 0.0, 10.47], [-3.49, -3.76, 11.39], [-7.88, 3.75, 11.38], [-2.66, -1.42, 11.92], [-0.63, -3.74, 11.92], [-6.88, 2.58, 12.85], [-0.45, -5.16, 12.85], [-4.21, -0.42, 13.77], [-7.16, 0.42, 13.77], [-0.28, -2.15, 14.32], [-3.01, -3.0, 14.32], [-5.68, 0.0, 15.24], [-1.65, -2.58, 15.24], [-1.84, -1.16, 16.17], [-1.45, -4.0, 16.17], [-6.69, 1.16, 16.71], [-4.68, -1.16, 16.71], [-2.84, -0.0, 17.64], [-6.88, 2.58, 17.64], [-8.25, 2.15, 18.57], [-3.12, -2.15, 18.57], [-1.92, -4.73, 19.11], [-1.37, -0.42, 19.11], [-1.65, -2.58, 20.04], [-5.68, 0.0, 20.04], [-3.48, -3.74, 20.98], [-7.9, 3.73, 20.99], [-2.57, -1.4, 21.62], [-0.64, -3.85, 21.44], [-4.38, -2.49, 22.29], [-8.47, -0.09, 22.36], [-4.24, -0.6, 23.4], [-6.95, 0.18, 23.04], [-0.28, -2.78, 23.88], [-3.12, -3.22, 23.78], [-3.29, -5.27, 24.47], [-1.7, -2.83, 24.76], [-1.69, -1.34, 25.68], [-1.94, -4.27, 25.77], [-2.23, -9.21, 7.11], [-6.72, 4.06, 7.1], [-2.84, 0.01, 8.2], [-6.88, 2.58, 7.94], [-3.51, -8.03, 8.91], [-5.47, 2.88, 8.93], [-4.29, 0.42, 9.56], [-4.68, -5.57, 9.56], [-4.94, -7.73, 10.41], [-8.97, -5.16, 10.47], [-5.88, 1.4, 11.39], [-3.09, -6.56, 11.38], [-5.95, -6.58, 11.92], [-3.03, 1.42, 11.92], [-2.1, -7.73, 12.85], [-2.84, 0.0, 12.85], [-7.5, -5.58, 13.77], [-1.47, 0.42, 13.77], [-3.57, -7.31, 14.32], [-5.41, 2.15, 14.32], [-0.0, 0.0, 15.24], [-4.04, 2.58, 15.24], [-5.13, -6.32, 16.17], [-3.85, 1.16, 16.17], [-1.9, -9.15, 16.71], [-7.07, 4.0, 16.71], [-6.13, -5.16, 17.64], [-2.1, -7.73, 17.64], [-3.46, -8.16, 18.57], [-5.51, 3.0, 18.57], [-4.32, 0.42, 19.11], [-4.66, -5.58, 19.11], [-4.04, 2.58, 20.04], [-0.0, 0.0, 20.04], [-5.8, 1.48, 20.95], [-3.2, -6.59, 20.99], [-6.09, -6.4, 21.84], [-3.07, 1.37, 21.58], [-6.88, 2.52, 22.37], [-2.81, 0.01, 22.57], [-7.87, -5.34, 23.59], [-1.5, 0.62, 23.51], [-3.65, -7.31, 23.88], [-5.54, 2.26, 24.1], [-5.72, 0.23, 24.64], [-4.04, 2.54, 24.99], [-4.42, -6.43, 26.13], [-4.09, 0.96, 25.74], [-4.63, -4.05, 7.11], [-1.94, -6.25, 7.1], [-6.13, -5.15, 8.2], [-2.09, -7.73, 7.94], [-5.9, -2.87, 8.91], [-0.69, -7.44, 8.93], [-7.59, -4.73, 9.56], [-7.07, -0.42, 9.56], [-7.33, -2.58, 10.41], [-3.29, -5.16, 10.47], [-1.09, -8.91, 11.39], [-5.48, -1.4, 11.38], [-8.34, -1.42, 11.92], [-6.32, -3.74, 11.92], [-4.49, -2.58, 12.85], [-6.13, -5.16, 12.85], [-1.82, -5.58, 13.77], [-4.77, -4.73, 13.77], [-5.96, -2.15, 14.32], [-8.7, -3.0, 14.32], [-3.29, -5.16, 15.24], [-7.33, -2.58, 15.24], [-7.52, -1.16, 16.17], [-7.14, -4.0, 16.17], [-4.3, -4.0, 16.71], [-2.29, -6.32, 16.71], [-8.53, -0.0, 17.64], [-4.49, -2.58, 17.64], [-5.86, -3.0, 18.57], [-0.73, -7.31, 18.57], [-7.61, -4.73, 19.11], [-7.05, -0.42, 19.11], [-7.33, -2.58, 20.04], [-3.29, -5.16, 20.04], [-1.1, -8.94, 21.03], [-5.49, -1.42, 20.95], [-8.42, -1.49, 21.42], [-6.29, -3.59, 21.89], [-2.23, -7.74, 22.34], [-6.39, -5.05, 22.81], [-1.69, -5.8, 23.37], [-5.24, -4.8, 24.08], [-5.66, -2.02, 25.68], [-8.71, -2.77, 25.66], [-1.0, -10.09, 25.23], [-7.33, -1.75, 26.23], [-7.35, -0.03, 25.85], [-7.82, -5.26, 26.63], [-0.91, -0.8, 48.9], [-2.9, -3.92, 48.4], [-7.91, 1.59, 47.79], [-4.38, -6.23, 47.36], [-7.22, -6.23, 46.71], [-1.31, -5.89, 45.82], [-1.56, -1.82, 45.47], [-4.55, -6.5, 44.38], [-6.56, 3.7, 43.72], [-2.97, -4.04, 43.7], [-8.14, 1.23, 42.98], [-2.02, -7.0, 41.95], [-0.87, -0.73, 41.67], [-2.82, -3.8, 40.64], [-7.98, 1.47, 39.93], [-4.4, -6.27, 39.91], [-6.41, 3.93, 39.19], [-1.32, -5.89, 38.16], [-1.57, -1.84, 37.88], [-4.55, -6.5, 36.85], [-6.56, 3.7, 36.14], [-2.97, -4.04, 36.12], [-8.14, 1.23, 35.4], [-2.02, -7.0, 34.37], [-0.87, -0.73, 34.09], [-2.82, -3.8, 33.06], [-7.98, 1.47, 32.35], [-4.37, -6.27, 32.38], [-6.42, 3.98, 31.97], [-1.49, -6.08, 30.6], [-1.96, -1.97, 30.19], [-5.02, -6.89, 29.22], [-7.17, 2.58, 29.65], [-3.32, -4.37, 28.78], [-0.43, -4.17, 27.53], [-2.36, -7.15, 27.13], [-4.95, 1.78, 48.9], [-6.94, -1.34, 48.4], [-3.87, -0.99, 47.79], [-8.42, -3.65, 47.36], [-3.18, -8.8, 46.71], [-5.35, -3.31, 45.82], [-5.6, 0.75, 45.47], [-8.59, -3.93, 44.38], [-2.52, 1.12, 43.72], [-7.01, -1.46, 43.7], [-4.1, -1.35, 42.98], [-6.06, -4.42, 41.95], [-4.91, 1.85, 41.67], [-6.86, -1.22, 40.64], [-3.95, -1.11, 39.93], [-8.44, -3.69, 39.91], [-2.37, 1.35, 39.19], [-5.36, -3.31, 38.16], [-5.61, 0.73, 37.88], [-8.59, -3.93, 36.85], [-2.52, 1.12, 36.14], [-7.01, -1.46, 36.12], [-4.1, -1.35, 35.4], [-6.06, -4.42, 34.37], [-4.91, 1.85, 34.09], [-6.86, -1.22, 33.06], [-3.95, -1.11, 32.35], [-8.4, -3.65, 32.41], [-2.3, 1.31, 31.65], [-5.48, -3.43, 30.59], [-5.43, 0.28, 30.08], [-8.61, -4.81, 28.69], [-2.54, 0.89, 28.79], [-7.36, -1.86, 28.59], [-3.66, -1.08, 26.86], [-5.74, -4.45, 26.46]], "relaxed_positions_A": [[-7.02, 1.1, 7.11], [-4.33, -1.09, 7.1], [-8.52, 0.01, 8.2], [-4.48, -2.57, 7.94], [-8.3, 2.28, 8.91], [-3.08, -2.28, 8.93], [-1.9, -4.73, 9.56], [-1.39, -0.42, 9.56], [-1.64, -2.58, 10.41], [-5.68, 0.0, 10.47], [-3.49, -3.76, 11.39], [-7.88, 3.75, 11.38], [-2.66, -1.42, 11.92], [-0.63, -3.74, 11.92], [-6.88, 2.58, 12.85], [-0.45, -5.16, 12.85], [-4.21, -0.42, 13.77], [-7.16, 0.42, 13.77], [-0.28, -2.15, 14.32], [-3.01, -3.0, 14.32], [-5.68, 0.0, 15.24], [-1.65, -2.58, 15.24], [-1.84, -1.16, 16.17], [-1.45, -4.0, 16.17], [-6.69, 1.16, 16.71], [-4.68, -1.16, 16.71], [-2.84, 0.0, 17.64], [-6.88, 2.58, 17.64], [-8.25, 2.15, 18.57], [-3.12, -2.15, 18.57], [-1.92, -4.73, 19.11], [-1.37, -0.42, 19.11], [-1.65, -2.58, 20.04], [-5.68, 0.0, 20.04], [-3.47, -3.72, 20.96], [-7.9, 3.72, 20.96], [-2.57, -1.39, 21.61], [-0.66, -3.85, 21.39], [-4.38, -2.49, 22.28], [-8.48, -0.07, 22.34], [-4.24, -0.62, 23.41], [-6.94, 0.25, 22.99], [-0.31, -2.79, 23.79], [-3.14, -3.25, 23.77], [-3.27, -5.3, 24.49], [-1.7, -2.82, 24.71], [-1.66, -1.34, 25.64], [-1.9, -4.24, 25.74], [-2.23, -9.21, 7.11], [-6.72, 4.06, 7.1], [-2.84, 0.01, 8.2], [-6.88, 2.58, 7.94], [-3.51, -8.03, 8.91], [-5.47, 2.88, 8.93], [-4.29, 0.42, 9.56], [-4.68, -5.57, 9.56], [-4.94, -7.73, 10.41], [-8.97, -5.16, 10.47], [-5.88, 1.4, 11.39], [-3.09, -6.56, 11.38], [-5.95, -6.58, 11.92], [-3.03, 1.42, 11.92], [-2.1, -7.73, 12.85], [-2.84, 0.0, 12.85], [-7.5, -5.58, 13.77], [-1.47, 0.42, 13.77], [-3.57, -7.31, 14.32], [-5.41, 2.15, 14.32], [0.0, 0.0, 15.24], [-4.04, 2.58, 15.24], [-5.13, -6.32, 16.17], [-3.85, 1.16, 16.17], [-1.9, -9.15, 16.71], [-7.07, 4.0, 16.71], [-6.13, -5.16, 17.64], [-2.1, -7.73, 17.64], [-3.46, -8.16, 18.57], [-5.51, 3.0, 18.57], [-4.32, 0.42, 19.11], [-4.66, -5.58, 19.11], [-4.04, 2.58, 20.04], [0.0, 0.0, 20.04], [-5.8, 1.49, 20.91], [-3.2, -6.6, 20.97], [-6.07, -6.43, 21.77], [-3.07, 1.37, 21.56], [-6.87, 2.53, 22.35], [-2.81, 0.02, 22.57], [-7.86, -5.41, 23.53], [-1.48, 0.65, 23.49], [-3.68, -7.29, 23.82], [-5.55, 2.28, 24.04], [-5.73, 0.25, 24.59], [-4.05, 2.57, 24.96], [-4.35, -6.45, 26.12], [-4.14, 0.98, 25.72], [-4.63, -4.05, 7.11], [-1.94, -6.25, 7.1], [-6.13, -5.15, 8.2], [-2.09, -7.73, 7.94], [-5.9, -2.87, 8.91], [-0.69, -7.44, 8.93], [-7.59, -4.73, 9.56], [-7.07, -0.42, 9.56], [-7.33, -2.58, 10.41], [-3.29, -5.16, 10.47], [-1.09, -8.91, 11.39], [-5.48, -1.4, 11.38], [-8.34, -1.42, 11.92], [-6.32, -3.74, 11.92], [-4.49, -2.58, 12.85], [-6.13, -5.16, 12.85], [-1.82, -5.58, 13.77], [-4.77, -4.73, 13.77], [-5.96, -2.15, 14.32], [-8.7, -3.0, 14.32], [-3.29, -5.16, 15.24], [-7.33, -2.58, 15.24], [-7.52, -1.16, 16.17], [-7.14, -4.0, 16.17], [-4.3, -4.0, 16.71], [-2.29, -6.32, 16.71], [-8.53, 0.0, 17.64], [-4.49, -2.58, 17.64], [-5.86, -3.0, 18.57], [-0.73, -7.31, 18.57], [-7.61, -4.73, 19.11], [-7.05, -0.42, 19.11], [-7.33, -2.58, 20.04], [-3.29, -5.16, 20.04], [-1.09, -8.93, 21.01], [-5.51, -1.44, 20.93], [-8.39, -1.48, 21.41], [-6.27, -3.61, 21.88], [-2.22, -7.74, 22.35], [-6.36, -5.09, 22.77], [-1.69, -5.82, 23.36], [-5.23, -4.88, 24.07], [-5.66, -2.11, 25.69], [-8.72, -2.8, 25.61], [-0.97, -10.1, 25.18], [-7.31, -1.78, 26.19], [-7.34, -0.06, 25.83], [-7.8, -5.29, 26.6], [-0.91, -0.79, 48.89], [-2.89, -3.91, 48.4], [-7.9, 1.6, 47.78], [-4.37, -6.22, 47.36], [-7.21, -6.22, 46.71], [-1.3, -5.88, 45.82], [-1.55, -1.81, 45.46], [-4.54, -6.49, 44.38], [-6.55, 3.71, 43.71], [-2.97, -4.03, 43.69], [-8.13, 1.24, 42.98], [-2.01, -6.99, 41.95], [-0.86, -0.72, 41.67], [-2.82, -3.79, 40.64], [-7.98, 1.48, 39.92], [-4.39, -6.26, 39.9], [-6.4, 3.94, 39.19], [-1.31, -5.88, 38.16], [-1.56, -1.83, 37.88], [-4.55, -6.49, 36.85], [-6.55, 3.71, 36.13], [-2.97, -4.03, 36.11], [-8.13, 1.24, 35.4], [-2.01, -6.99, 34.37], [-0.86, -0.72, 34.09], [-2.82, -3.79, 33.06], [-7.98, 1.48, 32.34], [-4.36, -6.26, 32.34], [-6.41, 3.97, 31.96], [-1.47, -6.07, 30.57], [-1.99, -1.96, 30.16], [-5.04, -6.94, 29.21], [-7.19, 2.49, 29.69], [-3.36, -4.39, 28.78], [-0.42, -4.17, 27.49], [-2.32, -7.22, 27.12], [-4.94, 1.79, 48.89], [-6.93, -1.33, 48.4], [-3.86, -0.98, 47.78], [-8.41, -3.64, 47.36], [-3.17, -8.79, 46.71], [-5.34, -3.3, 45.82], [-5.59, 0.76, 45.46], [-8.58, -3.92, 44.38], [-2.52, 1.13, 43.71], [-7.0, -1.45, 43.69], [-4.1, -1.34, 42.98], [-6.05, -4.41, 41.95], [-4.9, 1.86, 41.67], [-6.85, -1.21, 40.64], [-3.94, -1.1, 39.92], [-8.43, -3.68, 39.9], [-2.37, 1.36, 39.19], [-5.35, -3.3, 38.16], [-5.6, 0.74, 37.88], [-8.58, -3.92, 36.85], [-2.52, 1.13, 36.13], [-7.0, -1.45, 36.11], [-4.1, -1.34, 35.4], [-6.05, -4.41, 34.37], [-4.9, 1.86, 34.09], [-6.85, -1.21, 33.06], [-3.94, -1.1, 32.34], [-8.38, -3.65, 32.4], [-2.29, 1.31, 31.64], [-5.5, -3.45, 30.63], [-5.39, 0.2, 30.0], [-8.58, -4.86, 28.66], [-2.52, 0.86, 28.79], [-7.36, -1.88, 28.55], [-3.62, -1.02, 26.79], [-5.72, -4.5, 26.44]], "largest_force_eV_per_A": 0.034}, "notes_on_the_results": {"warnings": ["The slab of ScVO₄ carries a field, by which its levels are put 0.18 eV lower at the interface than in its middle. The values are less sure for that.", "Ca₂Ge's bare levels, and so the dipole, are those of its partly filled plane, and may be far from a real surface's. So may the line-up, where the crystals hardly bond.", "In r²SCAN's narrower gaps the two crystals' bands overlap, so charge that passes between them may make the offsets too small.", "The joined cell has rearranged, moving an atom of O in ScVO₄ by 1.8 Å and an atom of Ge in Ca₂Ge by 1.8 Å, and another search could end elsewhere.", "The crystals have begun to react or mix, and the values include that. These atoms have lost at least half of their shortest bonds to their own crystal, and are bonded to the other: 1 O of ScVO₄ (from V to Ca) and 1 Ca of Ca₂Ge (from Ge to O)."]}, "run_times": ["structure search with the learned potential PET-MAD and D3 (216 atoms): 792 s on 16 vCPUs (AMD EPYC).", "r²SCAN+rVV10 potentials and edges of a bulk crystal in our DFT code, 2 runs (12 atoms): 6 to 7 s each on 16 vCPUs (AMD EPYC).", "HSE06 band edges of a bulk crystal in our DFT code, 2 runs (12 atoms): 10 s each on 16 vCPUs (AMD EPYC).", "r²SCAN+rVV10 relaxation of a slab in our DFT code, 3 runs (72 to 216 atoms): 84 to 833 s each on 16 vCPUs (Intel Xeon).", "r²SCAN+rVV10 single point of a slab in our DFT code, 3 runs (72 to 216 atoms): 105 to 521 s each on 16 vCPUs (Intel Xeon)."]}